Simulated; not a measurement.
{"material": "amorphous Ge₃₃Sb₅Te₆₂", "family": "chalcogenide glasses", "design": {"Ge": 33, "As": 0, "Sb": 5, "Si": 0, "Ga": 0, "chalcogens": {"Te": 100}}, "nominal_atomic_percent": {"Ge": 33, "Sb": 5, "Te": 62.0}, "method": "One small cell of this glass, which a learned potential quenched from the melt. r²SCAN-D3 in the DFT code relaxed the atoms without spin, in a cell whose volume the potential had set, and HSE06 was run on the result. A gap lies between a cell's highest filled and lowest empty levels at Γ. The gap without tail states leaves about four orbitals per hundred atoms out of each band. The formation energy is from the elements' crystals, with no correction. The quench is many orders of magnitude faster than any real melt's, and the glass has no hydrogen or pores, so a deposited film may be denser or lighter. This composition may crystallise or unmix when it is really melted. In tests r²SCAN-D3 lowered the potential's resting cells by 20 to 75 meV/atom, so the potential's structures are approximate.", "check_against_measurements": "None of these values has been checked against measurements.", "atoms_in_the_cell": {"Ge": 26, "Sb": 4, "Te": 49}, "shows_crystalline_order": false, "formation_energy_ev_per_atom": 0.034, "r2scan_gap_ev": 0.432, "r2scan_gap_without_tail_states_ev": 0.918, "hse06_gap_ev": 0.658, "hse06_gap_without_tail_states_ev": 1.214, "relaxation": {"converged": true, "steps": 15, "energy_change_ev": -2.567, "largest_force_left_ev_per_angstrom": 0.045}, "structure_from_the_learned_potential": {"cubic_cell_side_angstrom": 13.754, "positions_angstrom": {"Ge": [[5.844, 11.031, 11.145], [1.181, 4.296, 11.146], [9.936, 2.218, 5.63], [9.047, 4.792, 11.095], [4.585, 1.157, 2.416], [11.41, 12.28, 12.283], [3.177, 12.044, 4.204], [3.203, 0.332, 7.199], [4.988, 3.379, 12.702], [7.612, 8.707, 5.078], [4.621, 6.729, 2.942], [7.432, 5.275, 1.262], [1.599, 12.518, 10.671], [8.937, 6.414, 4.722], [11.822, 0.386, 1.824], [12.511, 7.246, 8.007], [1.249, 4.335, 8.442], [5.945, 0.982, 4.535], [12.538, 0.843, 8.972], [12.632, 3.77, 11.943], [0.437, 11.14, 0.826], [1.314, 6.051, 0.937], [11.031, 5.398, 0.952], [3.098, 3.82, 4.975], [8.514, 8.338, 8.866], [5.71, 6.092, 6.98]], "Sb": [[13.192, 5.976, 4.387], [10.428, 10.517, 2.287], [0.684, 10.419, 6.997], [8.64, 9.235, 12.671]], "Te": [[12.797, 12.004, 9.638], [11.702, 8.055, 5.623], [12.705, 11.93, 3.268], [5.246, 5.833, 13.661], [1.399, 1.596, 9.069], [8.9, 7.409, 1.565], [1.508, 0.034, 5.147], [6.314, 10.491, 13.637], [2.793, 8.253, 1.523], [4.211, 9.106, 10.453], [8.526, 2.746, 7.745], [9.604, 12.853, 0.794], [2.106, 9.715, 4.6], [6.078, 8.818, 7.273], [3.506, 12.62, 1.7], [5.408, 12.39, 5.579], [12.173, 9.85, 13.248], [2.191, 10.276, 12.123], [11.837, 0.591, 6.379], [2.972, 3.214, 2.466], [0.714, 3.286, 5.836], [11.04, 1.918, 10.959], [2.91, 11.56, 8.372], [8.308, 13.71, 8.462], [13.552, 13.556, 13.449], [11.31, 6.102, 12.003], [9.068, 10.862, 4.837], [1.358, 6.723, 12.081], [5.851, 9.084, 3.222], [3.26, 6.402, 5.349], [5.797, 3.394, 10.177], [2.503, 2.609, 12.707], [11.176, 8.656, 9.716], [12.977, 3.416, 0.751], [10.849, 4.313, 4.056], [8.498, 0.931, 3.865], [1.241, 7.975, 8.341], [12.864, 7.415, 1.894], [4.396, 5.638, 9.355], [8.906, 3.579, 13.632], [6.9, 4.74, 3.789], [6.241, 1.552, 0.43], [7.44, 7.156, 11.108], [4.89, 13.399, 10.699], [8.319, 10.934, 10.177], [8.68, 5.778, 7.441], [4.997, 2.678, 6.398], [7.528, 0.688, 11.05], [12.283, 4.683, 8.429]]}}, "structure_relaxed_by_dft": {"cubic_cell_side_angstrom": 13.754, "positions_angstrom": {"Ge": [[6.074, 10.807, 11.562], [1.315, 4.492, 10.998], [9.865, 2.311, 5.754], [9.246, 4.619, 11.08], [4.466, 1.121, 2.307], [11.519, 12.449, 12.366], [3.082, 12.173, 4.374], [3.506, 0.337, 7.51], [5.103, 3.417, 12.571], [7.944, 9.055, 5.237], [4.61, 7.146, 3.428], [7.413, 5.52, 1.032], [1.681, 12.557, 10.514], [9.082, 6.77, 4.572], [12.326, 0.433, 1.964], [12.297, 7.206, 7.938], [1.226, 4.457, 8.371], [5.812, 1.147, 4.483], [12.483, 0.838, 8.89], [12.817, 3.706, 11.846], [0.168, 10.684, 1.16], [1.755, 5.988, 0.971], [11.179, 5.182, 0.922], [2.876, 3.755, 4.655], [8.5, 7.726, 8.834], [5.792, 6.288, 6.789]], "Sb": [[12.955, 5.579, 4.339], [9.948, 11.052, 2.247], [0.555, 10.463, 7.025], [8.97, 8.951, 12.58]], "Te": [[12.825, 12.078, 9.689], [11.723, 7.895, 5.425], [12.48, 11.48, 3.371], [5.183, 5.892, 13.429], [1.18, 1.775, 9.018], [9.148, 7.432, 1.438], [1.451, 0.08, 5.704], [6.848, 10.186, 0.222], [3.278, 8.184, 1.442], [4.306, 8.97, 10.925], [8.309, 2.654, 7.882], [9.852, 13.552, 0.889], [1.995, 9.84, 4.618], [6.584, 9.044, 7.576], [3.474, 12.484, 1.866], [5.312, 12.621, 5.759], [11.991, 9.832, 13.161], [2.325, 10.445, 12.127], [11.461, 0.323, 6.492], [2.973, 3.244, 2.081], [0.484, 2.742, 5.151], [11.188, 1.756, 11.039], [2.879, 11.429, 8.319], [8.137, 13.622, 8.552], [0.096, 13.205, 13.649], [11.461, 6.008, 11.999], [8.701, 11.569, 4.819], [1.392, 6.782, 12.207], [5.799, 9.399, 3.821], [2.707, 6.352, 5.15], [5.937, 3.113, 10.036], [2.61, 2.692, 12.493], [10.754, 8.986, 9.116], [13.015, 3.138, 0.644], [10.624, 4.089, 3.666], [8.346, 1.271, 3.808], [0.993, 8.006, 8.387], [13.142, 7.064, 1.883], [4.525, 5.503, 9.017], [8.887, 3.601, 13.629], [6.491, 5.187, 3.498], [6.268, 1.719, 0.51], [7.454, 6.819, 11.086], [4.787, 13.08, 11.322], [8.464, 11.035, 10.462], [8.592, 5.716, 7.141], [4.897, 2.938, 6.196], [7.322, 0.542, 11.138], [12.182, 4.637, 8.255]]}}, "run_times": ["a learned potential's quench at 0.5 K/ps in LAMMPS, 4 melts to a run, 4 runs (400 atoms): 5,746 to 6,613 s each on 4 vCPUs (AMD EPYC).", "a learned potential's quench of 6 small cells in LAMMPS (79 atoms): 251 s on 4 vCPUs (AMD EPYC).", "r²SCAN-D3 relaxation, 6 runs (79 to 81 atoms): 171 to 996 s each on 16 vCPUs (AMD EPYC, Intel Xeon).", "r²SCAN-D3 single point, 6 runs (79 to 81 atoms): 9 to 22 s each on 16 vCPUs (AMD EPYC, Intel Xeon).", "HSE06 single point, 6 runs (79 to 81 atoms): 26 to 74 s each on 16 vCPUs (AMD EPYC, Intel Xeon)."]}